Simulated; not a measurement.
{"formula": "AgRhF5", "space_group": "C2/c", "property": "infrared spectrum", "method": {"name": "PBEsol+U (U = 5 eV on Ag and 3.5 eV on Rh), from the harmonic vibrations at Γ and the Born charges", "program": "dft", "known_error": "In our tests of r²SCAN on 200 measured infrared and Raman lines of 41 crystals, half of the frequencies were within 1.6% and nine in ten within 7%, soft ones worst, but no intensity was compared with a measurement; none of those tests was on a magnet or was in PBEsol+U."}, "notes": ["By symmetry, the optical modes are 7Ag + 8Bg, seen in Raman spectra alone; and 12Au + 12Bu, seen in infrared spectra alone.", "Only a few kinds of bond are examined in naming a mode's motion, so it may also stretch others.", "The lines are at their harmonic, transverse frequencies. Stability away from Γ wasn't calculated. Intensities are areas, averaged over directions and for a mole of the formula as it's written. A relative one has the largest as 100, and is null where symmetry forbids the line. Brackets give the direction of the field that is absorbed. Only the main shares of the kinetic energy are given.", "HSE06, or a U, can also open a gap in a crystal that is really a metal, and an insulator's response then doesn't apply to it.", "The remaining notes are on the crystal's structure and ground state.", "Without a U, r²SCAN can turn an insulating oxide or halide with moments into a metal.", "r²SCAN can give a metal moments that are too large, or that the real one lacks, and can choose the wrong order."], "caution": "Some of these results are doubtful; see the notes after them.", "structure": {"cell": {"a": 7.669, "b": 7.733, "c": 7.383, "beta": 116.87}, "sites": [["Ag", "4a", 0, 0, 0], ["Rh", "4b", 0, 0.5, 0], ["F", "4e", 0, 0.4062, 0.25], ["F", "8f", 0.061, 0.2696, 0.9554], ["F", "8f", 0.2237, 0.049, 0.3565]], "relaxed_in": "r²SCAN", "starting_structure": "a guess, made by putting other elements into another crystal's structure, and relaxing or resizing it with learned potentials"}, "values": {"infrared_active_lines": 24, "strongest_line_cm-1": 557, "its_intensity_km_per_mol": 617, "total_intensity_km_per_mol": 1752, "highest_polar_longitudinal_frequency_cm-1": 672, "lines": [{"frequency_cm-1": 51, "symmetry": "Bu (⊥ b)", "relative_intensity": 0, "raman_active": false, "kinetic_energy": "Ag 71%"}, {"frequency_cm-1": 51, "symmetry": "Au (∥ b)", "relative_intensity": 0, "raman_active": false, "kinetic_energy": "Ag 96%"}, {"frequency_cm-1": 63, "symmetry": "Bg", "relative_intensity": null, "raman_active": true, "kinetic_energy": "F 100%"}, {"frequency_cm-1": 70, "symmetry": "Au (∥ b)", "relative_intensity": 0, "raman_active": false, "kinetic_energy": "Ag 65%, Rh 18%, F 17%"}, {"frequency_cm-1": 79, "symmetry": "Bg", "relative_intensity": null, "raman_active": true, "kinetic_energy": "F 100%"}, {"frequency_cm-1": 79, "symmetry": "Bu (⊥ b)", "relative_intensity": 4, "raman_active": false, "kinetic_energy": "Ag 64%, Rh 18%, F 18%"}, {"frequency_cm-1": 90, "symmetry": "Bu (⊥ b)", "relative_intensity": 7, "raman_active": false, "kinetic_energy": "Ag 56%, F 23%, Rh 21%"}, {"frequency_cm-1": 100, "symmetry": "Ag", "relative_intensity": null, "raman_active": true, "kinetic_energy": "F 100%"}, {"frequency_cm-1": 103, "symmetry": "Au (∥ b)", "relative_intensity": 4, "raman_active": false, "kinetic_energy": "Ag 59%, F 25%, Rh 16%"}, {"frequency_cm-1": 123, "symmetry": "Au (∥ b)", "relative_intensity": 2, "raman_active": false, "kinetic_energy": "F 39%, Ag 34%, Rh 26%"}, {"frequency_cm-1": 126, "symmetry": "Bu (⊥ b)", "relative_intensity": 0, "raman_active": false, "kinetic_energy": "F 41%, Ag 31%, Rh 29%"}, {"frequency_cm-1": 149, "symmetry": "Bg", "relative_intensity": null, "raman_active": true, "kinetic_energy": "F 100%"}, {"frequency_cm-1": 170, "symmetry": "Ag", "relative_intensity": null, "raman_active": true, "kinetic_energy": "F 100%"}, {"frequency_cm-1": 180, "symmetry": "Ag", "relative_intensity": null, "raman_active": true, "kinetic_energy": "F 100%"}, {"frequency_cm-1": 189, "symmetry": "Au (∥ b)", "relative_intensity": 0, "raman_active": false, "kinetic_energy": "F 54%, Rh 43%"}, {"frequency_cm-1": 191, "symmetry": "Bu (⊥ b)", "relative_intensity": 1, "raman_active": false, "kinetic_energy": "F 94%"}, {"frequency_cm-1": 225, "symmetry": "Au (∥ b)", "relative_intensity": 3, "raman_active": false, "kinetic_energy": "F 78%, Rh 19%"}, {"frequency_cm-1": 230, "symmetry": "Bg", "relative_intensity": null, "raman_active": true, "kinetic_energy": "F 100%"}, {"frequency_cm-1": 232, "symmetry": "Au (∥ b)", "relative_intensity": 0, "raman_active": false, "kinetic_energy": "F 77%, Rh 22%"}, {"frequency_cm-1": 234, "symmetry": "Bu (⊥ b)", "relative_intensity": 1, "raman_active": false, "kinetic_energy": "F 79%, Rh 18%"}, {"frequency_cm-1": 238, "symmetry": "Ag", "relative_intensity": null, "raman_active": true, "kinetic_energy": "F 100%"}, {"frequency_cm-1": 245, "symmetry": "Bg", "relative_intensity": null, "raman_active": true, "kinetic_energy": "F 100%"}, {"frequency_cm-1": 246, "symmetry": "Bu (⊥ b)", "relative_intensity": 0, "raman_active": false, "kinetic_energy": "F 82%, Rh 17%"}, {"frequency_cm-1": 253, "symmetry": "Bu (⊥ b)", "relative_intensity": 0, "raman_active": false, "kinetic_energy": "F 88%"}, {"frequency_cm-1": 264, "symmetry": "Au (∥ b)", "relative_intensity": 0, "raman_active": false, "kinetic_energy": "F 98%"}, {"frequency_cm-1": 299, "symmetry": "Bu (⊥ b)", "relative_intensity": 5, "raman_active": false, "kinetic_energy": "F 76%, Rh 23%"}, {"frequency_cm-1": 321, "symmetry": "Ag", "relative_intensity": null, "raman_active": true, "kinetic_energy": "F 100%"}, {"frequency_cm-1": 328, "symmetry": "Au (∥ b)", "relative_intensity": 0, "raman_active": false, "kinetic_energy": "F 75%, Rh 24%"}, {"frequency_cm-1": 453, "symmetry": "Au (∥ b)", "relative_intensity": 0, "raman_active": false, "kinetic_energy": "F 61%, Rh 39%", "motion": "stretches Rh–F"}, {"frequency_cm-1": 521, "symmetry": "Bg", "relative_intensity": null, "raman_active": true, "kinetic_energy": "F 100%", "motion": "stretches Rh–F"}, {"frequency_cm-1": 523, "symmetry": "Ag", "relative_intensity": null, "raman_active": true, "kinetic_energy": "F 100%", "motion": "stretches Rh–F"}, {"frequency_cm-1": 539, "symmetry": "Bu (⊥ b)", "relative_intensity": 65, "raman_active": false, "kinetic_energy": "F 81%, Rh 19%", "motion": "stretches Rh–F"}, {"frequency_cm-1": 557, "symmetry": "Bu (⊥ b)", "relative_intensity": 100, "raman_active": false, "kinetic_energy": "F 70%, Rh 30%", "motion": "stretches Rh–F"}, {"frequency_cm-1": 569, "symmetry": "Au (∥ b)", "relative_intensity": 0, "raman_active": false, "kinetic_energy": "F 71%, Rh 29%", "motion": "stretches Rh–F"}, {"frequency_cm-1": 578, "symmetry": "Bg", "relative_intensity": null, "raman_active": true, "kinetic_energy": "F 100%", "motion": "stretches Rh–F"}, {"frequency_cm-1": 593, "symmetry": "Bg", "relative_intensity": null, "raman_active": true, "kinetic_energy": "F 100%", "motion": "stretches Rh–F"}, {"frequency_cm-1": 594, "symmetry": "Ag", "relative_intensity": null, "raman_active": true, "kinetic_energy": "F 100%", "motion": "stretches Rh–F"}, {"frequency_cm-1": 602, "symmetry": "Bu (⊥ b)", "relative_intensity": 6, "raman_active": false, "kinetic_energy": "F 72%, Rh 28%", "motion": "stretches Rh–F"}, {"frequency_cm-1": 619, "symmetry": "Au (∥ b)", "relative_intensity": 83, "raman_active": false, "kinetic_energy": "F 70%, Rh 30%", "motion": "stretches Rh–F"}]}, "ground_state": {"method": "r²SCAN", "program": "dft", "energy_above_hull_meV_per_atom": 7, "magnetic_order": "ferromagnetic", "kind_of_order_is_decided_in_this_method": false}, "notes_on_the_results": {"notes": ["For one entry of the Born tensor of the site Rh, PBEsol+U, on its own structure, gives 3.48 e and HSE06 gives 6.92 e. So large a difference is rare in our runs, and either calculation's Born charges may be far off, as may any figure that rests on them.", "In r²SCAN the gap is under 0.3 eV, so the crystal was relaxed again in PBEsol+U, with a U of 5 eV on Ag and 3.5 eV on Rh. These results are for that crystal, and the structure that is given is the one from which it began. The new cell is 5.6% larger, and its gap on the k-mesh is 0.83 eV.", "The second strongest line, at 619 cm⁻¹, is 83% as strong as the strongest, so a small error could make them change places.", "The Born charges, as means over directions and each element's atoms, are 1.52 for Ag, 3.54 for Rh and −1.01 for F. A line's dipole needn't follow from the mean Born charges, since their principal values run from −2.44 to −0.19 for F.", "The crystal has no gap in r²SCAN, and a separate run found one of 0.42 eV in HSE06.", "The remaining notes are on the crystal's structure and ground state.", "The magnetic order is undecided, since the lowest states are too close to rank with confidence.", "The ground state leaves out spin–orbit coupling, which is strong on Rh, and can change or remove the moments, and with them the order and any gap."]}, "run_times": {"this_property": ["PBEsol+U single point, 7 runs (14 atoms, spin-polarised): from 12 s (30 k-points, light settings) to 51 s (45 k-points) on 4 vCPUs (Intel Xeon), summing to 3.0 min.", "PBEsol+U single point, 2 runs (14 atoms, spin-polarised): 20 s (240 k-points) and 22 s (175 k-points) on 16 vCPUs.", "PBEsol+U search for the lowest filling of the orbitals, 2 runs (14 atoms, 18 k-points, spin-polarised, light settings): 14 s to 2.0 min each on 4 vCPUs (Intel Xeon).", "PBEsol+U relaxation (14 atoms, 96 k-points, spin-polarised, 8 steps): 25 s on 16 vCPUs (Intel Xeon).", "PBEsol+U single point with band energies, 2 runs (14 atoms, 175 k-points, spin-polarised): 9 s (bands at 27 k-points) and 35 s (bands at 192 k-points) on 16 vCPUs.", "PBEsol+U DFPT Γ-point phonons, permittivity and Born charges with their ground state (14 atoms, 128 k-points, further k-points of its own for the field's response, spin-polarised): 3.6 min on 16 vCPUs (Intel Xeon).", "Together these used 1.8 vCPU-hours."]}}